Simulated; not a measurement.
{"formula": "Cs4Cr2S5", "space_group": "P-1", "property": "altermagnetism and spin splitting", "method": {"name": "r²SCAN+rVV10", "program": "dft", "known_error": "Its classing of a given order agreed with a second analysis for all 137 antiferromagnets in our tests, so it is as sure as the calculated order and structure."}, "notes": ["The remaining notes are on the crystal's structure and ground state.", "Without a U, the gap in r²SCAN+rVV10 of a compound with moments on an open d shell can be several times too narrow.", "r²SCAN+rVV10 can choose the wrong magnetic order, or give one to a crystal that really has none."], "caution": "The crystal's structure or ground state is in some doubt; see the notes after the results.", "values": {"is_altermagnet": false, "largest_spin_moment_within_a_sphere_μB": 2.76}, "structure": {"cell": {"a": 7.544, "b": 9.02, "c": 10.707, "alpha": 76.24, "beta": 86.82, "gamma": 79.93}, "sites": [["Cs", "2i", 0.0523, 0.117, 0.2472], ["Cs", "2i", 0.2265, 0.5755, 0.3695], ["Cs", "2i", 0.4054, 0.7888, 0.9928], ["Cs", "2i", 0.4198, 0.8204, 0.5936], ["Cr", "2i", 0.0939, 0.4163, 0.901], ["Cr", "2i", 0.2658, 0.2282, 0.7176], ["S", "2i", 0.0956, 0.1623, 0.8937], ["S", "2i", 0.1524, 0.1905, 0.5433], ["S", "2i", 0.1982, 0.4607, 0.0835], ["S", "2i", 0.2707, 0.479, 0.7184], ["S", "2i", 0.4605, 0.91, 0.2645]], "relaxed_in": "r²SCAN+rVV10", "starting_structure": "a guess, made by putting other elements into another crystal's structure, and relaxing or resizing it with learned potentials"}, "ground_state": {"method": "r²SCAN+rVV10", "program": "dft", "energy_above_hull_meV_per_atom": 5, "magnetic_order": "antiferromagnetic"}, "notes_on_the_results": {"notes": ["In the calculated order, spins are parallel out to 2.99 Å, and opposed in all of the Cr1–Cr1 pairs at 3.04 Å. An element's sites are numbered as they come in the structure. The real crystal's pattern can be another.", "It isn't an altermagnet, since a translation takes one spin's atoms to the other's, which makes the two spins' bands the same at every k-point. None of the orders that were searched is one.", "The remaining notes are on the crystal's structure and ground state.", "Against the structure on which the magnetic orders were first compared, the lowest one's relaxation strains the crystal by up to 1.1% and shifts atoms by up to 0.09 Å."]}}